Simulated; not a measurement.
{"subject": "Segregation of Si to the Σ3 (112)[1-10] symmetric tilt boundary of W (bcc)", "series": ["Guests at the Σ3 (112)[1-10] symmetric tilt boundary of W (bcc), in which the guest changes", "Si at the grain boundaries of W (bcc), in which the boundary changes", "Si at the Σ3 (112)[1-10] symmetric tilt boundary of bcc metals, in which the host changes"], "method": "Plane-wave PAW r²SCAN, at a cutoff of 330 eV, with no spin–orbit coupling, zero-point energy or entropy. The periodic cell has 120 sites and one guest for every 0.74 nm² of the boundary, 9.0 Å from its images. Its size is fixed, and its second boundary, whose atoms are held, is 13.0 Å away. The learned potential PET-MAD proposed forms at the boundary from 42 starts. r²SCAN relaxed 4 of those forms, mostly the likeliest to be lowest. The perfect crystal, in a cell of 128 sites, was searched likewise. The starts had the guest both on sites and in holes, and an atom that it replaces goes to the perfect crystal. A guest beside a vacancy wasn't tried, and a large one may lie lower there. Relaxations ran to 0.015 eV/Å, looser than the program's default, on 6 k-points with a Gaussian smearing of 0.25 eV. Each energy is a single point on 30 k-points, at a smearing of 0.15 eV, with a search for lower electronic states, extrapolated to no smearing. In those the program solves a few k-points and interpolates to the rest, which isn't its default, and the search's trials take a coarser mesh. The other cells' meshes are about as dense. The other methods are such single points on r²SCAN's lowest structures, scaled to their own volume of W: PBEsol (330 eV, lengths × 0.9952) and RPBE (330 eV, lengths × 1.0091). Neighbours are an element's atoms up to 1.25 times as far as its nearest. A segregation energy is a form's energy less that of the guest's lowest form in the perfect crystal, so a negative one means that the boundary binds it. Whether the guest would dissolve or precipitate isn't tested.", "known_errors": "In our tests on 14 cases in metals, twice the area moved the lowest segregation energy by 0.04 eV on average (6% of the mean size, and at most 0.20 eV), and the change in the work of separation by 0.05 eV on average (5% of the mean size, and at most 0.39 eV). Harder searches on other potentials found a form over 0.05 eV lower, in the bulk or at the boundary, in none of 40 random cases, and on the faces in 1 of 40.", "lab_check": "This sort missed its lab check, of segregation energies in metals. Differences between guests' enthalpies in one metal were off by 0.43 eV, or 139% of their measured size. The median of three of our higher-energy boundaries stood for a polycrystal. Ours is the lowest site's energy at 0 K, while a measurement is made hot, and averages over many sites.", "clean_boundary": {"method": "r²SCAN", "crystal": "bcc", "sigma": 3, "disorientation_deg": 60.0, "energy_J_m2": 0.831, "excess_volume_A": 0.09, "work_of_separation_J_m2": 6.65, "roomiest_hole_radius_A": 1.97, "roomiest_hole_radius_in_the_bulk_A": 1.77, "repeat_in_coincidence_cells": 1, "found_by": "A search of 3,727 trials on interatomic potentials, ranked by the learned PET-MAD, varied the grains' slide, the boundary's number of atoms and its repeat, at the crystal's composition. r²SCAN relaxed the lowest candidates, and this is the lowest of those that ended soundly, or the simplest that ties with it."}, "in_the_perfect_crystal": [{"form": "in place of W", "r²SCAN": {"site_without_the_guest": {"neighbours": "14 W at a mean 2.92 Å", "Voronoi_volume_A3": 15.9}, "guest_to_neighbours_A": {"W": [2.75, 2.75, 2.75, 2.75, 2.75, 2.75, 2.75, 2.75, 3.14, 3.14, 3.14, 3.14, 3.14, 3.14]}, "guest_Voronoi_volume_A3": 15.9, "largest_move_of_the_host_A": 0.03, "guest_Bader_charge_e": -0.4}}], "at_the_boundary": [{"form": "in place of W, 1.4 Å from the plane", "such_places_per_nm2": 16.26, "r²SCAN": {"site_without_the_guest": {"neighbours": "13 W at a mean 2.91 Å", "Voronoi_volume_A3": 16.2}, "guest_to_neighbours_A": {"W": [2.66, 2.7, 2.7, 2.7, 2.74, 2.76, 2.81, 2.82, 3.05, 3.11, 3.11, 3.2, 3.2]}, "guest_Voronoi_volume_A3": 15.9, "largest_move_of_the_host_A": 0.1, "guest_Bader_charge_e": -0.44, "segregation_energy_eV": -0.41}}, {"form": "in place of W, on the plane (the roomiest site)", "such_places_per_nm2": 8.13, "r²SCAN": {"site_without_the_guest": {"neighbours": "14 W at a mean 2.96 Å", "Voronoi_volume_A3": 16.5}, "guest_to_neighbours_A": {"W": [2.74, 2.74, 2.74, 2.74, 2.77, 2.78, 2.78, 2.78, 3.15, 3.16, 3.16, 3.17, 3.22, 3.23]}, "guest_Voronoi_volume_A3": 16.3, "largest_move_of_the_host_A": 0.04, "guest_Bader_charge_e": -0.4, "segregation_energy_eV": -0.03}}, {"form": "in place of W, 2.6 Å from the plane (the tightest site)", "such_places_per_nm2": 16.26, "r²SCAN": {"site_without_the_guest": {"neighbours": "14 W at a mean 2.93 Å", "Voronoi_volume_A3": 15.9}, "guest_to_neighbours_A": {"W": [2.74, 2.74, 2.74, 2.76, 2.76, 2.76, 2.76, 2.78, 3.13, 3.13, 3.13, 3.13, 3.13, 3.22]}, "guest_Voronoi_volume_A3": 15.9, "largest_move_of_the_host_A": 0.04, "guest_Bader_charge_e": -0.41, "segregation_energy_eV": 0.04}}], "lowest_form": {"segregation_energy_eV": {"r²SCAN": -0.41, "PBEsol": -0.34, "RPBE": -0.36}, "agreement": "The methods agree on the sign. In r²SCAN, PBEsol and RPBE the boundary binds the guest. They span 0.07 eV, or 17% of the largest."}, "cohesion": {"method": "The cell is parted at the weakest cut that was found for the clean boundary (others may be as weak) by 13 Å of vacuum, with a dipole correction, and relaxed. The change in the work of separation is the guest's energy on the faces less that in its lowest form at the boundary (Rice and Wang's measure), so a positive one strengthens it and a negative one embrittles it. This is ideal brittle parting, with no plasticity, and it matters only as far as the guest gathers there. r²SCAN relaxed 2 of the potential's forms on the faces.", "lab_check": "This sort passed its lab check, of the sign of a guest's effect on cohesion in metals. Most of those measurements are loose, and the size of the change is unchecked.", "with_the_guest_in_its_lowest_form_on_or_just_under_either_face": {"form": "in place of W, in the outermost plane of a face", "r²SCAN": {"site_without_the_guest": {"neighbours": "8 W at a mean 2.82 Å"}, "guest_to_neighbours_A": {"W": [2.58, 2.68, 2.68, 2.72, 2.76, 2.98, 2.99, 3.06]}, "largest_move_of_the_host_A": 0.07, "guest_Bader_charge_e": -0.53, "change_in_work_function_eV": -0.03, "segregation_energy_eV": -2.21}, "change_in_work_of_separation_eV_per_guest": {"r²SCAN": -1.79, "PBEsol": -1.66, "RPBE": -1.65}, "at_this_coverage": {"r²SCAN": {"J_m2": -0.39, "percent_of_the_clean_work": -5.8}}, "agreement": "The methods agree on the sign. In r²SCAN, PBEsol and RPBE it lowers the work of separation of the boundary. They span 0.14 eV, or 8% of the largest."}, "with_the_guest_left_where_that_cut_finds_it": "the same form"}, "structure": {"about": "The lowest form at the boundary, relaxed in r²SCAN, in Å, from the guest outwards. The boundary is normal to z.", "cell": [[8.963, 0.0, 0.0], [4.482, 8.233, 0.0], [0.0, 0.0, 26.052]], "atoms": "Si 0.00 0.00 0.00; W 0.00 -0.92 -2.50; W 0.00 -0.02 2.70; W 2.25 0.90 -1.20; W -2.25 0.90 -1.20; W 0.00 2.74 0.07; W 0.00 -2.76 0.06; W 2.24 -0.95 1.42; W -2.24 -0.95 1.42; W 0.00 1.81 -2.46; W 2.21 -1.84 -1.18; W -2.22 -1.84 -1.18; W 2.24 1.79 1.41; W -2.24 1.79 1.41; W 0.00 2.74 2.79; W 0.00 -2.77 2.80; W 2.24 -0.01 -3.78; W -2.25 -0.01 -3.78; W 0.00 -3.67 -2.49; W 2.24 3.64 -1.20; W -2.24 3.64 -1.20; W -4.48 -0.01 0.05; W 2.24 -3.69 1.44; W -2.24 -3.69 1.44; W 2.23 0.89 4.05; W -2.24 0.89 4.05; W 2.24 -1.85 4.05; W -2.24 -1.85 4.05; W 0.00 0.90 -5.08; W 2.24 2.74 -3.78; W -2.24 2.74 -3.78; W 2.24 -2.75 -3.78; W -2.24 -2.75 -3.78; W -4.48 -0.93 -2.49; W 4.48 2.76 0.06; W -4.48 -2.76 0.07; W -4.48 -0.03 2.78; W 0.00 -1.84 -5.08; W 0.00 -0.93 5.32; W 4.48 1.83 -2.49; W 0.00 1.81 5.33; W 2.24 3.63 4.06; W -2.24 3.63 4.06; W 4.48 2.71 2.79; W -4.48 -2.75 2.79; W 0.00 3.64 -5.07; W -4.48 -3.65 -2.49; W 0.00 -3.67 5.35; W 2.24 -0.93 -6.37; W -2.24 -0.93 -6.37; W 4.48 0.90 -5.08; W 2.24 1.82 -6.37; W -2.24 1.82 -6.37; W 2.24 -0.01 6.63; W -2.24 -0.01 6.63; W -4.48 -1.84 -5.08; W -4.48 -0.92 5.35; W 4.48 1.81 5.34; W 2.24 2.73 6.64; W -2.24 2.73 6.64; W 2.24 -2.76 6.64; W -2.24 -2.76 6.64; W 0.00 -0.02 -7.66; W 2.24 -3.67 -6.37; W 4.48 3.65 -5.07; W -2.24 -3.67 -6.37; W -4.48 -3.67 5.35; W 0.00 0.90 7.93; W 0.00 2.73 -7.66; W 0.00 -1.84 7.93; W 0.00 -2.76 -7.66; W 0.00 3.64 7.93; W -4.48 -0.02 -7.66; W 4.48 0.90 7.93; W -2.24 0.91 -8.96; W 2.24 0.91 -8.96; W 4.48 2.73 -7.66; W -4.48 -2.77 -7.66; W -4.48 -1.85 7.93; W 2.24 -1.84 -8.96; W -2.24 -1.84 -8.96; W 2.24 -0.93 9.23; W -2.24 -0.93 9.23; W 2.24 1.81 9.23; W -2.24 1.81 9.23; W 4.48 3.64 7.93; W 2.24 3.65 -8.96; W -2.24 3.65 -8.96; W 2.24 -3.68 9.23; W -2.24 -3.68 9.23; W 0.00 -0.93 -10.23; W 0.00 1.82 -10.23; W 0.00 -0.02 10.52; W 0.00 2.72 10.52; W 0.00 -3.67 -10.23; W 0.00 -2.77 10.52; W -4.48 -0.93 -10.23; W 4.48 1.82 -10.23; W -4.48 -0.02 10.52; W 4.48 2.72 10.52; W -4.48 -3.67 -10.23; W -4.48 -2.77 10.52; W 2.24 0.01 -11.60; W -2.24 0.01 -11.60; W 2.24 0.91 11.82; W -2.24 0.91 11.82; W 2.24 -2.74 -11.60; W -2.24 -2.74 -11.60; W 2.24 2.75 -11.60; W -2.24 2.75 -11.60; W 2.24 -1.84 11.82; W -2.24 -1.84 11.82; W 2.24 3.65 11.82; W -2.24 3.65 11.82; W 0.00 -0.93 -12.97; W 0.00 1.82 -12.97; W 0.00 -3.67 -12.97; W -4.48 -0.93 -12.97; W 4.48 1.82 -12.97; W -4.48 -3.67 -12.97"}, "run_times": ["relaxations with the learned potential PET-MAD, which propose the guest's sites, 3 runs (120 to 128 atoms): 121 to 152 s each on 16 vCPUs (AMD EPYC, Intel Xeon).", "r²SCAN relaxation, 15 runs (120 to 129 atoms): 111 to 1,040 s each on 8 vCPUs (AMD EPYC, Intel Xeon).", "r²SCAN single point, with a search for lower electronic states, in the DFT code (128 atoms): 31 s on one H200.", "r²SCAN single point, with a search for lower electronic states, in the DFT code, 6 runs (120 to 128 atoms): 423 to 1,015 s each on 16 vCPUs (AMD EPYC, Intel Xeon).", "PBEsol stresses of the perfect crystal, for its lattice, in the DFT code (1 atoms): 4 s on 16 vCPUs (AMD EPYC).", "PBEsol single point, with a search for lower electronic states, in the DFT code, 2 runs (120 to 128 atoms): 209 to 212 s each on 16 vCPUs (AMD EPYC, Intel Xeon).", "PBEsol single point, with a search for lower electronic states, in the DFT code, 2 runs (120 to 128 atoms): 14 to 28 s each on one H200.", "RPBE stresses of the perfect crystal, for its lattice, in the DFT code (1 atoms): 5 s on 16 vCPUs (AMD EPYC).", "RPBE single point, with a search for lower electronic states, in the DFT code, 2 runs (120 to 128 atoms): 123 to 234 s each on 16 vCPUs (AMD EPYC, Intel Xeon).", "RPBE single point, with a search for lower electronic states, in the DFT code, 2 runs (120 to 128 atoms): 12 to 31 s each on one H200.", "PBEsol single point, with a search for lower electronic states, in the DFT code, 2 runs (120 atoms): 21 to 30 s each on one H100.", "RPBE single point, with a search for lower electronic states, in the DFT code, 2 runs (120 atoms): 24 to 29 s each on one H100.", "r²SCAN single point, with a search for lower electronic states, in the DFT code (120 atoms): 81 s on one H100."]}